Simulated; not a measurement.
{"formula": "FrTiPo2", "space_group": "C2/c", "property": "Bader charges", "method": {"name": "r²SCAN+rVV10, with Bader's analysis of the density", "program": "our DFT code", "known_error": "In our tests on over 100 crystals, our DFT code's and VASP's mean charges of an element differed by 0.01 e in the median, and by about 0.3 e at most, in perchlorates, where our DFT code's match a calculation with all the electrons."}, "notes": ["A Bader charge is not an oxidation state: in a salt it's usually smaller, and in an alloy it also counts how the atoms share the space.", "Our own script averages the atoms' charges, and gives any maximum of the density on a bond between two like atoms of a non-metal or metalloid to those atoms.", "The values leave out spin–orbit coupling.", "The remaining notes are on the crystal's structure and ground state.", "Nearly all the compounds of Fr and Po from which the hull is built are copies of like elements' compounds, so a missing competing phase is likelier than usual.", "Without a U, the gap in r²SCAN+rVV10 of a compound with moments on an open d shell can be several times too narrow.", "r²SCAN+rVV10 can choose the wrong magnetic order, or give one to a crystal that really has none."], "caution": "The crystal's structure or ground state is in some doubt; see the notes after the results.", "values": {"mean_charges_e": {"Fr": 0.77, "Ti": 1.29, "Po": -1.03}, "mean_basin_volumes_Å3": {"Fr": 46.7, "Ti": 14.7, "Po": 57.2}}, "structure": {"cell": {"a": 8.324, "b": 13.922, "c": 6.618, "beta": 113.49}, "sites": [["Fr", "4e", 0, 0.143, 0.25], ["Ti", "4e", 0, 0.5011, 0.25], ["Po", "8f", 0.2029, 0.3872, 0.1033]], "relaxed_in": "r²SCAN+rVV10", "starting_structure": "a guess, made by putting other elements into another crystal's structure, with its cell estimated from like compounds, by learned potentials and a fit to DFT's volumes"}, "ground_state": {"method": "r²SCAN+rVV10", "program": "our DFT code", "energy_above_hull_meV_per_atom": 0, "magnetic_order": "antiferromagnetic"}, "notes_on_the_results": {"notes": ["The remaining notes are on the crystal's structure and ground state.", "The ground state's band edges weren't searched for again with spin–orbit coupling, so its gap with that may be too wide."]}, "run_times": {"this_property": ["Our DFT code, r²SCAN+rVV10 single point with Bader charges (16 atoms, 64 k-points, spin-polarised): 2.9 min on 16 vCPUs (Intel Xeon)."]}}